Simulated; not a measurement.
{"reaction": "HfCl4 + N2H4 → Hf(NH2NH)Cl3 + HCl", "what": "Protolysis in the gas: the NH2NH of N2H4 takes the place of Cl on Hf, and that leaves with its H.", "about": "One reaction of two uncharged molecules in the gas. The first is a precursor for atomic layer or chemical vapour deposition, a fragment of one or the product of its earlier exchanges, and the other a co-reactant, etchant, by-product or radical that it may meet. Such reactions run where doses overlap, and are only analogues of those on a surface. The reaction was listed by rule, so the same pair may react faster in another way, and its molecules may never have been made. Each is taken as a monomer, though some, such as BH3 and many of Al's, dimerise. Formulas show which atoms are joined, and no multiple bonds.", "method": {"program": "PySCF 2.15.1, in Gaussian basis sets with density fitting. Elements beyond Kr have scalar-relativistic core potentials, and lighter ones no relativity.", "search": "The learned potential OrbMol-v2 searched each molecule's shapes, conformers and spins. It sought the path from random guesses with the bonds half made, and by drawing the free molecules together, and followed each saddle down on both sides. Isomers of one complex are taken to interconvert freely.", "structures": "The lowest few forms of each molecule and the lowest path's saddles were relaxed in ωB97X-D3(BJ), in def2-TZVP with def2-SVP on C and H. So were that path's intermediates, and the reactants' complex and the deepest one where the potential binds them by over 34 kJ/mol, in one whole spin. That functional also gave the harmonic vibrations (by finite differences), the dipoles, the Mayer bond orders and the Hirshfeld charges, whose free atoms are spherical, spin-restricted Hartree–Fock ones.", "energies": "Single points on those structures in def2-TZVPD, with no counterpoise correction. ωB97M-V is the main method, and each molecule has the spin that is lowest in it. Open shells are unrestricted, and so is a singlet saddle, pair's complex or molecule with a partly filled d shell, where ωB97X-D3(BJ) finds that lower. Those states were tested for stability only in that functional, from which the others start. The d⁰ molecules of Cr, Ru and Os were tested too, unless a doubt says otherwise, but are taken as open shells only where all four functionals prefer that by 8 kJ/mol or more, since exact exchange favours it. Other singlet molecules are restricted and untested. r²SCAN has no exact exchange, and usually puts barriers too low. Spin–orbit coupling is left out, but for the levels of free O, OH and halogen atoms, which are from separate first-order PBE0 runs in our DFT code.", "CCSD(T)": "On restricted Hartree–Fock orbitals with a frozen core, in def2-TZVPP, plus MP2's change on going to def2-QZVPP. It isn't extrapolated to a complete basis. Transition metals' outer s and p shells, and the d shells of Ga to Br and In to I, are correlated in these valence bases with no counterpoise correction, which overbinds their saddles and complexes (by up to 26 kJ/mol, or 39%, in a few tests in MP2).", "thermal_terms": "Ideal gases at 1 bar, of rigid rotors with unscaled harmonic vibrations, each in one conformer. The entropy of modes under about 100 cm⁻¹ is damped by Grimme's formula. All the methods share these terms.", "rates": "Transition-state theory from the free reactants over each saddle, with Eckart's tunnelling. That is in series with their meeting, as hard spheres 5 Å across, and with the products' parting, by detailed balance with such a meeting (or for a single product, with its falling apart at kT/h). They're forward rates, in the limit of high pressure, with any complex in a steady state. An error of 10 kJ/mol changes one eightfold at 300 °C. The shared entropies' error can be tenfold too, and isn't in the spread."}, "known_errors": ["Against measurements on small molecules, ωB97M-V missed three of our five marks. Its reaction enthalpies are off by 7 kJ/mol on average (8%) in 27 cases with no transition metal, which passed, and by 20 (24%) in 14 with one, which missed. Its 16 rates of abstraction are off threefold on average, which passed. Its 12 other rates are off twentyfold, and their changes between like cases by 106%, which missed. The worst are its only two of transition metals: Ti(NMe2)4 with NH3 is ten million times too slow, for no known reason, and Fe(CO)4 with H2, which changes spin, 20,000 times too fast. Its 20 activation energies are off by 7 kJ/mol (42%), which missed. In that order CCSD(T), which lacks that Ti case, is off by 6%, 16%, elevenfold, eightfold and 21%. Four more cases have no calculated rate. Nearly all the rates are of silanes and germanes, and none is of Mo, W, Ru, Rh or Ir, nor of an exchange between centres, a silylation, an addition to an oxo or a transfer of O.", "In 47 random cases with a rate, most of them small, a separate search from other random starts gave one over ten times higher in 1 (2%), by 300,000 times, and over ten times lower in 2.", "DFT refines only the potential's lowest saddle for a stage, unless that fails. "], "molecules": {"HfCl4": {"spin": "singlet", "reacting_bonds": ["Hf–Cl 2.31 Å, order 1.17"], "charges_e": ["Hf +0.66"], "dipole_D": 0.0, "symmetry_number": 12}, "N2H4": {"spin": "singlet", "reacting_bonds": ["H–N 1.02 Å, order 0.99"], "dipole_D": 2.04, "symmetry_number": 2}, "Hf(NH2NH)Cl3": {"spin": "singlet", "reacting_bonds": ["Hf–N 2.00 Å, order 1.04; summed over that group's 2 donor atoms, 1.42"], "charges_e": ["Hf +0.63"], "dipole_D": 5.49, "symmetry_number": 1}, "HCl": {"spin": "singlet", "reacting_bonds": ["H–Cl 1.28 Å, order 0.99"], "dipole_D": 1.26, "symmetry_number": 1}}, "reaction_enthalpy_at_298_K_kJ_mol": {"ωB97M-V": 17.1, "PW6B95-D3(BJ)": 21.2, "PBE0-D3(BJ)": 21.8, "r²SCAN-D4": 21.1, "CCSD(T)": 14.2, "range": "7.6 kJ/mol, 40% of their mean size", "signs": "agree"}, "of_which_zero_point_kJ_mol": -11.5, "reaction_entropy_at_298_K_J_mol_K": -7.3, "ωB97M-V_reaction_free_energy_at_1_bar_kJ_mol": {"100 °C": 19.8, "200 °C": 20.2, "300 °C": 20.4, "400 °C": 20.5}, "paths": [{"whole_spin": "singlet", "tries": 224, "path": "The lowest found. A lower one may exist.", "stages": [{"saddle_between": "the reactants' complex and the products' complex, by descents in DFT", "imaginary_mode_cm-1": "46i", "enthalpy_over_the_free_reactants_at_298_K_kJ_mol": {"ωB97M-V": 10.7, "PW6B95-D3(BJ)": 14.3, "PBE0-D3(BJ)": 10.3, "r²SCAN-D4": 8.3, "CCSD(T)": 8.9, "range": "6.0 kJ/mol, 57% of their mean size", "signs": "agree"}, "of_which_zero_point_kJ_mol": -6.7, "entropy_at_298_K_J_mol_K": -151.7, "parting": ["Hf–Cl 3.49 Å, order 0.12", "H–N 1.84 Å, order 0.08"], "forming": ["Hf–N 2.06 Å, order 0.84; summed over that group's 2 donor atoms, 1.27", "H–Cl 1.32 Å, order 0.88"], "charge_on_the_first_reactants_atoms_e": -0.15, "structure_Å": "Hf 0.00 0.00 0.00; Cl -1.29 -0.28 1.95; Cl -3.16 1.09 -1.03; Cl 1.98 -1.20 0.26; Cl 0.54 2.26 -0.25; N -0.66 -0.46 -1.90; H -2.14 0.62 -1.73; H -0.45 -0.64 -2.87; N -1.14 -1.59 -1.16; H -0.67 -2.46 -1.37; H -2.15 -1.69 -1.17"}], "lowest_complexes_found": [{"what": "the reactants' complex", "enthalpy_over_the_free_reactants_at_298_K_kJ_mol": {"ωB97M-V": -114.0, "PW6B95-D3(BJ)": -108.9, "PBE0-D3(BJ)": -106.8, "r²SCAN-D4": -108.2, "range": "7.2 kJ/mol, 7% of their mean size", "signs": "agree"}, "entropy_at_298_K_J_mol_K": -162.8, "parting": ["Hf–Cl 2.42 Å, order 0.91", "H–N 1.01 Å, order 0.95"], "forming": ["Hf–N 2.34 Å, order 0.37; summed over that group's 2 donor atoms, 0.74", "H–Cl 2.81 Å, order 0.00"], "charge_on_the_first_reactants_atoms_e": -0.42}]}], "rates": {"°C": [100, 200, 300, 400], "log10_rate_constant_cm3_per_molecule_and_s": {"ωB97M-V": [-15.9, -15.4, -15.1, -14.8], "PW6B95-D3(BJ)": [-16.4, -15.8, -15.4, -15.1], "PBE0-D3(BJ)": [-15.8, -15.4, -15.1, -14.8], "r²SCAN-D4": [-15.6, -15.2, -14.9, -14.6], "CCSD(T)": [-15.6, -15.2, -14.9, -14.7], "range": [0.8, 0.6, 0.5, 0.5]}, "ωB97M-V_log10_chance_per_collision": [-6.5, -6.1, -5.8, -5.6], "ωB97M-V_limited_at_300_°C_by": "a saddle", "ωB97M-V_tunnelling_factor_at_the_highest_saddle": [1.0, 1.0, 1.0, 1.0]}, "run_times": ["search over shapes, conformers and spins, with the learned potential OrbMol-v2, 4 runs (2 to 9 atoms): 10 to 23 s each on 4 vCPUs (AMD EPYC, Intel Xeon).", "ωB97X-D3(BJ) relaxations and vibrations, and single points in four functionals, in PySCF, 2 runs (5 to 9 atoms): 181 to 381 s each on 8 vCPUs (AMD EPYC).", "ωB97X-D3(BJ) relaxations and vibrations, and single points in four functionals, in PySCF, 2 runs (2 to 6 atoms): 8 to 35 s each on 4 vCPUs (AMD EPYC).", "search for a reaction's path, with the learned potential OrbMol-v2, 2 runs (11 atoms): 214 to 362 s each on 16 vCPUs (AMD EPYC).", "ωB97X-D3(BJ) saddle search and vibrations, and single points in four functionals, in PySCF (11 atoms): 3,365 s on 8 vCPUs (AMD EPYC).", "ωB97X-D3(BJ) relaxation of a complex, its vibrations, and single points in four functionals, in PySCF (11 atoms): 990 s on 8 vCPUs (AMD EPYC).", "CCSD(T) in a triple-zeta basis, and MP2 in that and a quadruple-zeta one, in PySCF, 2 runs (9 to 11 atoms): 853 to 1,602 s each on 16 vCPUs (AMD EPYC).", "CCSD(T) in a triple-zeta basis, and MP2 in that and a quadruple-zeta one, in PySCF (5 atoms): 256 s on 8 vCPUs (AMD EPYC).", "CCSD(T) in a triple-zeta basis, and MP2 in that and a quadruple-zeta one, in PySCF, 2 runs (2 to 6 atoms): 4 to 22 s each on 4 vCPUs (AMD EPYC)."]}